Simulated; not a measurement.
{"property": "energy of slip along a plane", "host": "WSi2", "host_structure": "C11b", "slip": "slip by 1/2[1 -1 1] on (1 1 0)", "series": ["The slip by 1/2[1 -1 1] on (1 1 0) in C11b crystals", "Slip in C11b WSi2"], "definition": "It's the generalised stacking-fault energy: the excess over the perfect crystal, for each unit of area, as the crystal above a plane slips on that below. Its highest value is the unstable fault energy, and isn't a dislocation's Peierls barrier. On the straight path the atoms and the cell relax only along the normal. Its second half mirrors its first. On the free path they also relax sideways, at right angles to the vector. No atom relaxes along the vector, and the plane keeps its smallest cell, so a lower route may exist. Where the plane has unlike gaps between its layers of atoms, the curve is for one of them, which the structure shows.", "method": "r²SCAN, with plane waves and PAW, in a leaning periodic cell of 30 atoms with no vacuum, and one slip plane in its 23 Å. The learned potential PET-MAD mapped 187 shifts, up to 1.6 Å to either side of the straight path. Its lowest route gave the free path's starts. The plane waves faded out smoothly about a cutoff of 330 eV, with Gaussian smearing of 0.2 eV, and energies are taken to zero width. It was relaxed on 7×7×1 k-points, and its energy is on 13×13×2. The DFT code's search for lower electronic states ran on each final structure, and included magnetic ones. PBEsol, RPBE and LDA repeated the highest points as single points on r²SCAN's structures, at 330, 330 and 330 eV. The structures were scaled by 0.999 for PBEsol, 1.011 for RPBE and 0.993 for LDA, which brings the pure host to that functional's own volume. There is no spin–orbit coupling, and no vibration or temperature. Neighbours are listed out to 3.15 Å, or to 1.22 times the nearest one's distance if that is more.", "known_errors": "The energy of slip hasn't been checked against measurements. Cells half as long again moved six curves' tops by 0.3% on average. A search on a wider grid, with about four times the points, found no lower unbroken path for any of 20 curves drawn at random.", "geometry_r2SCAN": {"vector_in_the_printed_cells_ang": [-2.23, -3.925, 0.0], "its_length_ang": 4.514, "gap_between_the_atomic_planes_ang": 2.271}, "straight_path": {"highest_energy_mJ_per_m2": {"r2SCAN": 2585, "PBEsol": 2388, "RPBE": 2203, "LDA": 2430}, "agreement": "The methods agree on the sign. They span 382, or 16% of their mean size.", "its_share_of_the_vector": 0.27, "steepest_slope_r2SCAN_GPa": 31.83, "curve_r2SCAN": {"share_of_the_vector": [0.062, 0.125, 0.188, 0.25, 0.27, 0.312, 0.375, 0.438, 0.5], "energy_mJ_per_m2": [304, 1059, 1932, 2541, 2585, 2389, 1650, 864, 545], "restoring_stress_GPa": [20.46, 30.75, 28.21, 9.5, -0.55, -17.86, -30.45, -21.52, 0.0], "expansion_along_the_normal_ang": [0.02, 0.09, 0.17, 0.22, 0.22, 0.19, 0.08, -0.01, -0.05], "shortest_distance_across_the_plane_ang": ["W–Si 2.53", "W–Si 2.52", "Si–W 2.55", "W–Si 2.58", "W–Si 2.59", "W–Si 2.58", "W–Si 2.51", "W–Si 2.51", "Si–Si 2.58"]}, "at_the_highest_point_r2SCAN": {"on_the_coarser_mesh_mJ_per_m2": 2560, "nearest_inequivalent_atoms": [{"element": "W", "height_ang": -1.34, "neighbours_ang": "2 Si at 2.558, 1 Si at 2.589, 6 Si at 2.612", "bader_charge_e": 0.13}, {"element": "Si", "height_ang": -1.33, "neighbours_ang": "1 Si at 2.579, 1 Si at 2.587, 1 W at 2.590, 3 W at 2.612, 2 Si at 2.630, 1 Si at 2.651", "bader_charge_e": -0.03}, {"element": "Si", "height_ang": 1.17, "neighbours_ang": "1 Si at 2.579, 1 W at 2.589, 3 W at 2.613, 2 Si at 2.630, 1 Si at 2.651, 1 W at 2.655", "bader_charge_e": -0.11}, {"element": "Si", "height_ang": 1.24, "neighbours_ang": "1 Si at 2.579, 1 Si at 2.587, 1 W at 2.590, 3 W at 2.612, 2 Si at 2.630, 1 Si at 2.651", "bader_charge_e": -0.03}, {"element": "W", "height_ang": 1.25, "neighbours_ang": "2 Si at 2.558, 1 Si at 2.589, 6 Si at 2.612", "bader_charge_e": 0.13}, {"element": "Si", "height_ang": 3.46, "neighbours_ang": "1 W at 2.557, 1 Si at 2.578, 1 Si at 2.587, 3 W at 2.612, 1 W at 2.628, 2 Si at 2.629, 1 Si at 2.636", "bader_charge_e": -0.04}], "cell_ang": [[4.514, 0.0, 0.0], [2.23, 3.925, 0.0], [-0.602, -1.06, 22.929]], "atoms_ang": ["W 3.372 1.963 1.044", "Si 1.114 0.648 1.045", "Si 5.631 3.277 1.045", "W 0.000 0.000 3.312", "Si 4.486 2.611 3.316", "Si 2.258 1.314 3.318", "W 3.372 1.963 5.579", "Si 1.114 0.648 5.590", "Si 5.631 3.277 5.586", "W 0.000 0.000 7.844", "Si 4.486 2.611 7.868", "Si 2.258 1.314 7.869", "W 3.372 1.963 10.078", "Si 1.114 0.648 10.091", "Si 5.631 3.277 10.165", "W 1.628 2.865 12.669", "Si 3.884 1.551 12.582", "Si 1.656 0.255 12.656", "W 2.770 0.903 14.903", "Si 0.512 -0.412 14.878", "Si 5.028 2.217 14.879", "W 1.628 2.865 17.169", "Si 3.884 1.551 17.161", "Si 1.656 0.255 17.157", "W 2.770 0.903 19.435", "Si 0.512 -0.412 19.430", "Si 5.028 2.217 19.431", "W 1.628 2.865 21.704", "Si 3.884 1.551 21.702", "Si 1.656 0.255 21.702"]}}, "free_path": {"highest_energy_mJ_per_m2": {"r2SCAN": 2242, "PBEsol": 2042, "RPBE": 1907, "LDA": 2093}, "agreement": "The methods agree on the sign. They span 335, or 16% of their mean size.", "its_share_of_the_vector": 0.72, "curve_r2SCAN": {"share_of_the_vector": [0.062, 0.125, 0.188, 0.25, 0.312, 0.375, 0.438, 0.5, 0.562, 0.625, 0.688, 0.72, 0.75, 0.812, 0.875, 0.938], "energy_mJ_per_m2": [297, 1038, 1839, 2200, 2169, 1610, 841, 529, 841, 1610, 2169, 2242, 2200, 1839, 1038, 297], "restoring_stress_GPa": [20.05, 29.94, 20.28, 5.67, -9.07, -28.82, -21.09, -0.01, 21.09, 28.86, 9.08, 1.16, -5.67, -20.24, -29.97, -20.05], "expansion_along_the_normal_ang": [0.02, 0.08, 0.12, 0.15, 0.11, 0.06, -0.02, -0.06, -0.02, 0.06, 0.11, 0.14, 0.15, 0.12, 0.08, 0.02], "move_to_the_side_ang": [0.03, 0.08, 0.31, 0.5, 0.45, 0.11, 0.03, 0.0, -0.03, -0.11, -0.45, -0.5, -0.5, -0.31, -0.08, -0.03], "shortest_distance_across_the_plane_ang": ["W–Si 2.54", "W–Si 2.54", "Si–W 2.61", "Si–W 2.67", "W–Si 2.65", "W–Si 2.54", "Si–Si 2.51", "Si–Si 2.56", "Si–Si 2.51", "Si–W 2.54", "Si–W 2.65", "W–Si 2.67", "W–Si 2.67", "W–Si 2.61", "Si–W 2.54", "Si–W 2.54"]}, "at_the_highest_point_r2SCAN": {"on_the_coarser_mesh_mJ_per_m2": 2226, "nearest_inequivalent_atoms": [{"element": "Si", "height_ang": -1.26, "neighbours_ang": "1 Si at 2.586, 1 W at 2.591, 1 Si at 2.594, 3 W at 2.612, 1 Si at 2.620, 1 Si at 2.637, 1 Si at 2.749, 1 Si at 2.757", "bader_charge_e": -0.02}, {"element": "Si", "height_ang": 1.1, "neighbours_ang": "1 Si at 2.586, 2 W at 2.612, 1 Si at 2.620, 1 W at 2.626, 1 Si at 2.637, 1 W at 2.667, 1 Si at 2.692, 1 W at 2.702, 1 Si at 2.757, 1 Si at 3.070", "bader_charge_e": -0.1}, {"element": "Si", "height_ang": 1.22, "neighbours_ang": "1 Si at 2.586, 1 W at 2.590, 1 Si at 2.592, 3 W at 2.612, 1 Si at 2.620, 1 Si at 2.637, 1 Si at 2.749, 1 Si at 2.758", "bader_charge_e": -0.02}, {"element": "W", "height_ang": 1.26, "neighbours_ang": "2 Si at 2.547, 5 Si at 2.612, 1 Si at 2.626, 1 Si at 2.668, 1 W at 2.927", "bader_charge_e": 0.1}, {"element": "Si", "height_ang": 3.45, "neighbours_ang": "1 W at 2.548, 1 Si at 2.586, 2 W at 2.605, 1 Si at 2.613, 2 W at 2.625, 2 Si at 2.636, 1 Si at 2.692", "bader_charge_e": -0.05}, {"element": "Si", "height_ang": 3.45, "neighbours_ang": "1 W at 2.546, 1 Si at 2.586, 1 Si at 2.592, 3 W at 2.612, 1 Si at 2.613, 1 Si at 2.626, 1 W at 2.626, 1 Si at 2.637", "bader_charge_e": -0.05}], "cell_ang": [[4.514, 0.0, 0.0], [2.23, 3.925, 0.0], [0.192, 1.345, 22.843]], "atoms_ang": ["W 3.383 1.957 1.152", "Si 1.125 0.642 1.154", "Si 5.641 3.271 1.154", "W 2.241 3.919 3.420", "Si 4.498 2.604 3.427", "Si 2.269 1.308 3.425", "W 3.384 1.956 5.687", "Si 1.126 0.642 5.695", "Si 5.642 3.271 5.700", "W 2.248 3.915 7.954", "Si 4.507 2.599 7.972", "Si 2.265 1.311 7.974", "W 3.393 1.951 10.167", "Si 1.144 0.631 10.325", "Si 5.650 3.266 10.202", "W 4.706 1.345 12.713", "Si 4.679 3.955 12.679", "Si 2.441 2.664 12.555", "W 3.566 3.306 14.926", "Si 1.319 1.985 14.906", "Si 5.822 4.622 14.908", "W 4.715 1.340 17.193", "Si 4.687 3.950 17.180", "Si 2.459 2.654 17.186", "W 3.573 3.302 19.460", "Si 1.315 1.988 19.455", "Si 5.831 4.617 19.454", "W 4.716 1.339 21.728", "Si 4.688 3.950 21.726", "Si 2.459 2.654 21.726"]}}, "perfect_crystal_r2SCAN": {"space_group": "I4/mmm (139)", "unstrained_cell_to_which_the_indices_refer": {"a_ang": 3.211, "b_ang": 3.211, "c_ang": 7.804, "alpha": 90.0, "beta": 90.0, "gamma": 90.0}, "bulk_modulus_at_fixed_shape_and_sites_GPa": 237, "atoms": [{"element": "W", "neighbours_ang": "10 Si at 2.611", "bader_charge_e": 0.08}, {"element": "Si", "neighbours_ang": "1 Si at 2.578, 5 W at 2.611, 4 Si at 2.629", "bader_charge_e": -0.04}]}, "run_times": ["r²SCAN relaxation of the perfect crystal, in the DFT code (3 atoms): 45 s on 8 vCPUs (AMD EPYC).", "a search of paths of slip on the learned potential PET-MAD (18 atoms): 38 s on 16 vCPUs (Intel Xeon).", "r²SCAN single points of the perfect crystal, in the DFT code (30 atoms): 90 s on 8 vCPUs (AMD EPYC).", "r²SCAN relaxations and single points along a slip, in the DFT code, 26 runs (30 atoms): 95 to 196 s each on 16 vCPUs (AMD EPYC).", "PBEsol search for the perfect crystal's volume, in the DFT code (3 atoms): 11 s on 8 vCPUs (AMD EPYC).", "PBEsol single points on r²SCAN's structures, in the DFT code (30 atoms): 118 s on 16 vCPUs (AMD EPYC).", "RPBE search for the perfect crystal's volume, in the DFT code (3 atoms): 21 s on 8 vCPUs (AMD EPYC).", "RPBE single points on r²SCAN's structures, in the DFT code (30 atoms): 129 s on 16 vCPUs (AMD EPYC).", "LDA search for the perfect crystal's volume, in the DFT code (3 atoms): 15 s on 8 vCPUs (AMD EPYC).", "LDA single points on r²SCAN's structures, in the DFT code (30 atoms): 118 s on 16 vCPUs (AMD EPYC)."]}